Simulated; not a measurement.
{"formula": "Rh4Cu2B3", "space_group": "Amm2", "property": "orbital make-up of the electronic states", "method": {"name": "r²SCAN, with Löwdin's projections of the states", "program": "our DFT code", "known_error": "In our tests on 61 crystals, our DFT code and VASP agreed within 0.05 eV on a centre and 1 point on a share nine times in ten, but another choice of orbitals often changes a share by 10 to 60% of itself, and typically moves a centre by 0.1 eV, or by 0.3 for an early metal's d and 0.7 for a metal's p."}, "notes": ["Our DFT code projects the states on free atoms' orbitals, made orthogonal by Löwdin's method, and our own script averages over energy, so counts and shares are approximate.", "A shell's centre is the mean energy of the middle 80% of its filled states, over all its element's atoms, and its marks are the means around their 10% and 90% points. Its count includes its share of the bonds, so a formally empty shell has one too.", "Energies are from the Fermi level, and states are counted down to −12 eV, or −17 for B 2p. A shell may have gaps between its marks, so its centre is a mean and needn't be a level. Weight in a distant band can pull a mark far out, and the centre too.", "Densities of states are of both spins, and are converged to about 5%, except beside narrow peaks and in dips. Those at the Fermi level are averaged over about 0.1 eV, so beside a steep edge they take in its tail.", "The rest of the states lies in shells that aren't named, such as most elements' outer s, or in no orbital, as between the atoms. Most metals' empty p shells aren't projected on, so their neighbours' counts and shares take in part of that weight."], "values": {"filled_shells": {"Rh 4d": {"electrons_per_atom": 8.2, "centre_eV": -3.38, "lower_mark_eV": -6.6, "upper_mark_eV": -1.0}, "Cu 3d": {"electrons_per_atom": 9.8, "centre_eV": -2.65, "lower_mark_eV": -4.2, "upper_mark_eV": -1.4}, "B 2p": {"electrons_per_atom": 2.3, "centre_eV": -4.65, "lower_mark_eV": -7.4, "upper_mark_eV": -1.6}}, "states_at_the_fermi_level_per_eV_per_atom": 0.28, "mean_states_per_eV_per_atom_in_ranges_from_the_fermi_level": {"−1.5 to 0 eV": 0.74, "−0.3 to 0 eV": 0.3, "0 to 0.3 eV": 0.26, "0 to 1.5 eV": 0.28}, "shares_at_the_fermi_level_percent": {"Rh 4d": 61, "B 2p": 15, "Cu 3d": 10, "the rest": 14}, "states_at_the_fermi_level_per_eV_per_atom_of_its_element": {"Rh 4d": 0.38, "Cu 3d": 0.12, "B 2p": 0.13}}, "structure": {"cell": {"a": 2.781, "b": 2.822, "c": 25.151}, "sites": [["Rh", "2a", 0, 0, 0], ["Rh", "2a", 0, 0, 0.4007], ["Rh", "2b", 0.5, 0, 0.1006], ["Rh", "2b", 0.5, 0, 0.7017], ["Cu", "2a", 0, 0, 0.2731], ["Cu", "2b", 0.5, 0, 0.83], ["B", "2a", 0, 0, 0.1691], ["B", "2a", 0, 0, 0.561], ["B", "2b", 0.5, 0, 0.936]], "relaxed_in": "r²SCAN", "starting_structure": "a guess, made by putting other elements into another crystal's structure, and relaxing or resizing it with learned potentials"}, "ground_state": {"method": "r²SCAN", "program": "our DFT code", "energy_above_hull_meV_per_atom": 16, "magnetic_order": "none"}, "notes_on_the_results": {"notes": ["Within 1.5 eV of the Fermi level the density of states, per eV and atom and averaged over about 0.1 eV, is highest (1.39) at the lower end of that range. Within 1.5 eV of the Fermi level it is lowest (0.20) at +0.60 eV."]}, "run_times": {"this_property": ["Our DFT code, r²SCAN single point with density of states (9 atoms, 13×13×13 k-mesh, 12,696-point k-mesh for the density of states): 1.9 min on 16 vCPUs (AMD EPYC)."]}}